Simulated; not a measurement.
{"property": "local vibrational modes of a defect", "host": "4H-SiC", "formula": "SiC", "defect": "Si on a site of C", "symbol": "Si_C", "charge": "0", "space_group_of_the_host": "P6_3mc", "series": ["Local modes of an atom on a site of C in 4H-SiC", "Local modes of Si_C in 4H-SiC, by charge", "Local modes of Si_C(0) across hosts"], "method": "Every value is calculated by DFT, and not measured, in the plane-wave PAW program VASP 6.6.1, and is in the meta-GGA r²SCAN unless it's under another method's name. The cell has 96 sites, on the lattice of r²SCAN in our DFT code, with one mean-value k-point, a cutoff of 500 eV and the PAW files C_GW_new and Si. Each run began with a rough one in PBEsol. The form and spin that it starts from were the lowest at this charge in HSE06, in a search of many sites, shapes and spins in our DFT code, on an earlier build, in which this charge is stable for some Fermi levels. That leaves out states whose carrier spreads into the host's bands. Such a search misses a lower form in about 4% of cases. r²SCAN relaxed that start, and moved the light atom (Si#1) by ±0.02 Å along three axes. The other force constants began as the perfect supercell's in r²SCAN, with guessed springs for new bonds. Those that a local mode needs were then calculated, by further moves along it, until at least 95% of it lay along calculated moves. That analysis is by our own code. To compare methods, the screened hybrid HSE06 and the GGAs PBEsol and RPBE were each set to relax the defect in that cell, and to move it there along the highest of those modes, up to three (only the highest of a degenerate set), allowing for a small change in their shape. All keep that one lattice. Each method's own would change its values. There is no dispersion term, spin–orbit coupling, temperature or zero-point expansion of the lattice.", "lab_check": "For modes of heavier atoms, r²SCAN passed a check against 45 measured lines in semiconductors, with none in an oxide. It found no mode for one. Its harmonic values of the rest were 2.0% off on average and 9% at worst, and its changes between defects in one host were 8% off, with the right sign in 269 of the 270 that were over 3%. HSE06 was about 2% off, and PBEsol and RPBE 3 to 4% too low. Over both H and heavier atoms, 45 isotope shifts were 4.6% off. Most of the measured lines were read in abstracts, reviews and tables, and no mode in a gap of the host's bands was among them.", "known_error": "In 95 defects in oxides, nitrides and other crystals with wide gaps, a cell of about twice this size changed local modes by 0.5% on average and 2.6% at most, but for one that relaxed otherwise. A 2×2×2 k-mesh changed those of about 120 defects by 0.2% on average and 3% at most. Harder PAW files at 950 eV changed 115 defects' modes by 0.5% on average and 7% at most. Moving every atom changed three defects' by at most 0.2%. A mode near a band's edge can count as local in one cell and not in another, and one can be missed if it's weakly localised, above all in a gap, or if it lies mostly on a displaced neighbour. Under 1,000 cm⁻¹ HSE06's values, which come from its forces, are now and then rough. ", "definitions": "A local mode here lies outside the perfect crystal's phonon bands (over 1% above their top, or in a gap and 2.5% clear of them), and has at least 30% of its kinetic energy on the light atoms and their neighbours. The defect's other atoms may have modes of their own, which are given apart, and only where they were calculated and lie over 2% above the bands. The point group is that of the atoms within about 3 Å of the defect, to 0.05 Å. Modes that it makes degenerate are given as one, at their mean, since the cell's shape and its k-points can split them, and can lower the point group too. Wavenumbers are harmonic unless they're called anharmonic, and are for each element's commonest isotope. Whether a mode shows in infrared absorption or Raman scattering isn't calculated. A light atom's force constants and own wavenumbers are with every other atom held, along its three principal axes, and aren't lines of a spectrum. Its quartiles are those of the wavenumbers among which its kinetic energy along that axis is shared once all atoms move. Inside the host's bands these are rough, since they rest mostly on the perfect crystal's force constants, and are no sharp lines. A small v is a vacancy.", "structure_in_r²SCAN": {"shape": "One Si lies on a 4-fold site of C, with 4 Si at 2.14 to 2.15 Å.", "point_group": "C3v", "atoms_Å": {"Si#1": "0.000 0.000 0.000", "Si#2": "-1.746 -1.006 0.732", "Si#3": "1.747 -1.005 0.733", "Si#4": "0.002 2.017 0.732", "Si#5": "0.000 0.002 -2.146"}, "largest_force_left_eV/Å": 0.004}, "electrons_in_r²SCAN": {"net_spin_μB": 0, "least_gap_within_one_spin_at_the_k_point_eV": 2.68, "energies_of_other_net_spins_above_it_unrelaxed_eV": {"2 μB": 2.67}}, "top_of_the_host's_phonon_bands_in_r²SCAN": "956 cm⁻¹, from the force constants of a perfect cell of 160 sites. Those lack the long-range field of the longest longitudinal optical waves, which may lie higher, or in a gap. Without that field a gap among the optical bands can also close, and a mode in it then isn't listed.", "local_modes": [{"r²SCAN_wavenumber_cm⁻¹": 680, "degeneracy": 1, "lies": "in the gap between the host's phonon bands, from 627 to 740 cm⁻¹", "motion": "It mainly stretches Si#5–Si#1.", "shares_of_its_kinetic_energy": {"Si#1": 0.44, "Si#5": 0.26, "Si#3": 0.1, "Si#2": 0.03}, "moves_for_a_longest_of_1": {"Si#1": "0.17 -0.17 0.97", "Si#2": "0.19 0.11 -0.12", "Si#3": "-0.38 0.21 -0.19", "Si#4": "0.00 -0.13 -0.08", "Si#5": "-0.01 0.01 -0.76"}, "changes_of_bonds_with_those_moves": {"Si#1–Si#2": -0.52, "Si#1–Si#3": -1.02, "Si#1–Si#4": -0.32, "Si#1–Si#5": 1.73}, "direction_of_Si#1's_move": "14° from the c axis", "isotopes_in_r²SCAN": [{"change": "³⁰Si in place of ²⁸Si at Si#1", "wavenumber_cm⁻¹": 669, "shift_cm⁻¹": -10.1}, {"change": "³⁰Si in place of ²⁸Si at Si#5", "wavenumber_cm⁻¹": 672, "shift_cm⁻¹": -7.1}], "by_method_cm⁻¹": {"r²SCAN": 680, "HSE06": 679, "PBEsol": 659, "RPBE": 667}, "methods'_range_as_%_of_their_mean": 3.0}, {"r²SCAN_wavenumber_cm⁻¹": 675, "degeneracy": 2, "split_in_this_cell_into_cm⁻¹": [675, 674], "lies": "in the gap between the host's phonon bands, from 627 to 740 cm⁻¹", "shares_of_its_kinetic_energy": {"Si#1": 0.44, "Si#4": 0.15, "Si#2": 0.14, "Si#3": 0.11}, "isotopes_in_r²SCAN": [{"change": "³⁰Si in place of ²⁸Si at Si#1", "wavenumber_cm⁻¹": 665, "shift_cm⁻¹": -10.0}], "by_method_cm⁻¹": {"r²SCAN": 675, "HSE06": 675, "PBEsol": 654, "RPBE": 662}, "methods'_range_as_%_of_their_mean": 3.2}], "light_atoms_in_r²SCAN": [{"atom": "Si#1", "neighbours_Å": {"Si#2": 2.144, "Si#3": 2.144, "Si#4": 2.145, "Si#5": 2.146}, "principal_axes": [{"axis": "0.08 -0.04 1.00", "force_constant_eV/Å²": 28.8, "own_wavenumber_cm⁻¹": 529, "quartiles_cm⁻¹": [220, 580, 680]}, {"axis": "0.54 0.84 -0.01", "force_constant_eV/Å²": 27.8, "own_wavenumber_cm⁻¹": 520, "quartiles_cm⁻¹": [240, 520, 680]}, {"axis": "0.84 -0.53 -0.09", "force_constant_eV/Å²": 27.7, "own_wavenumber_cm⁻¹": 519, "quartiles_cm⁻¹": [240, 520, 670]}]}], "bonds_by_method_Å": {"mean from Si#1 to Si#2, Si#3, Si#4 and Si#5": {"r²SCAN": 2.145, "HSE06": 2.148, "PBEsol": 2.153, "RPBE": 2.151}}, "host_crystal": {"primitive_cell_Å": ["3.0779 0.0000 0.0000", "-1.5390 2.6655 0.0000", "0.0000 0.0000 10.0772"], "supercell_matrices": {"96 sites": [[4, 2, 0], [-2, 2, 0], [1, 2, 1]]}}, "run_times": ["r²SCAN relaxation, force constants and local modes, in VASP, in the small cell (96 atoms): 1,008 s on 16 vCPUs (AMD EPYC).", "HSE06 relaxation and displacements, in VASP, in the small cell (96 atoms): 714 s on 32 vCPUs (Intel Xeon).", "PBEsol relaxation and displacements, in VASP, in the small cell (96 atoms): 181 s on 16 vCPUs (AMD EPYC).", "RPBE relaxation and displacements, in VASP, in the small cell (96 atoms): 258 s on 16 vCPUs (AMD EPYC).", "r²SCAN single point at another spin, in VASP, in the small cell (96 atoms): 108 s on 16 vCPUs (AMD EPYC)."]}